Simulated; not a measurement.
{"formula": "Sc12Ni6Cu", "space_group": "Im-3", "property": "orbital make-up of the electronic states", "method": {"name": "r²SCAN, with Löwdin's projections of the states", "program": "our DFT code", "known_error": "In our tests on 61 crystals, our DFT code and VASP agreed within 0.05 eV on a centre and 1 point on a share nine times in ten, but another choice of orbitals often changes a share by 10 to 60% of itself, and typically moves a centre by 0.1 eV, or by 0.3 for an early metal's d and 0.7 for a metal's p."}, "notes": ["Our DFT code projects the states on free atoms' orbitals, made orthogonal by Löwdin's method, and our own script averages over energy, so counts and shares are approximate.", "A shell's centre is the mean energy of the middle 80% of its filled states, over all its element's atoms, and its marks are the means around their 10% and 90% points. Its count includes its share of the bonds, so a formally empty shell has one too.", "Energies are from the Fermi level, and states are counted down to −12 eV, or −17 for Sc 3d. A shell may have gaps between its marks, so its centre is a mean and needn't be a level. Weight in a distant band can pull a mark far out, and the centre too.", "Densities of states are of both spins, and are converged to about 5%, except beside narrow peaks and in dips. Those at the Fermi level are averaged over about 0.1 eV, so beside a steep edge they take in its tail.", "The rest of the states lies in shells that aren't named, such as most elements' outer s, or in no orbital, as between the atoms. Most metals' empty p shells aren't projected on, so their neighbours' counts and shares take in part of that weight.", "The d shell of Sc is wide enough to take in part of the neighbours' states, so its weight in the filled states and at the Fermi level can be too high."], "caution": "The crystal's structure or ground state is in some doubt; see the notes after the results.", "values": {"filled_shells": {"Sc 3d": {"electrons_per_atom": 1.9, "centre_eV": -1.47, "lower_mark_eV": -3.2, "upper_mark_eV": -0.2}, "Ni 3d": {"electrons_per_atom": 8.9, "centre_eV": -2.25, "lower_mark_eV": -3.1, "upper_mark_eV": -1.3}, "Cu 3d": {"electrons_per_atom": 9.7, "centre_eV": -2.85, "lower_mark_eV": -3.0, "upper_mark_eV": -2.4}}, "states_at_the_fermi_level_per_eV_per_atom": 1.01, "mean_states_per_eV_per_atom_in_ranges_from_the_fermi_level": {"−1.5 to 0 eV": 0.81, "−0.3 to 0 eV": 1.18, "0 to 0.3 eV": 1.0, "0 to 1.5 eV": 1.08}, "shares_at_the_fermi_level_percent": {"Sc 3d": 68, "Ni 3d": 11, "the rest": 21}, "states_at_the_fermi_level_per_eV_per_atom_of_its_element": {"Sc 3d": 1.08, "Ni 3d": 0.34, "Cu 3d": 0.031}}, "structure": {"cell": {"a": 8.93}, "sites": [["Sc", "24g", 0, 0.1858, 0.295], ["Ni", "12e", 0.1316, 0, 0.5], ["Cu", "2a", 0, 0, 0]], "relaxed_in": "r²SCAN", "starting_structure": "a guess, made by putting other elements into a known structure and scaling its cell"}, "ground_state": {"method": "r²SCAN", "program": "our DFT code", "energy_above_hull_meV_per_atom": 58, "magnetic_order": "ferromagnetic", "kind_of_order_is_decided_in_this_method": false}, "notes_on_the_results": {"notes": ["Within 1.5 eV of the Fermi level the density of states, per eV and atom and averaged over about 0.1 eV, is highest (1.79) at +1.10 eV. Within 1.5 eV of the Fermi level it is lowest (0.35) at +0.45 eV.", "The remaining notes are on the crystal's structure and ground state.", "The magnetic order is undecided, since the lowest states are too close to rank with confidence. DFT often gives a metal weak moments that the real one lacks, so this one's may not be real."]}, "run_times": {"this_property": ["Our DFT code, r²SCAN single point with density of states (19 atoms, 6×6×6 k-mesh, 11×11×11 k-mesh for the density of states, spin-polarised): 2.6 min on 16 vCPUs (Intel Xeon)."]}}